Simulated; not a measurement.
{"series": "Wet etching by HF₂⁻, with no further water molecules: Si(OH)₃ bound to a bridging C", "what_changes": "the group that leaves", "about": "These values are gathered from the members' own records, and the series may have further members that aren't given here. A pair of members is compared in the methods that have both. The methods disagree on it if two put it in opposite orders, each by more than any stated margin, and it's otherwise too close to tell if one is within that margin. Signs are counted likewise. A percentage is null where the mean size is within the margin. Agreement between methods doesn't show that they're right.", "quantities": [{"quantity": "the free-energy barrier at 25 °C, in kJ/mol, as the largest rise from the separate reactants, their complex or an intermediate", "methods_and_checks": ["Each cluster is a free molecule, whose name gives the bond that breaks after a dash, or as atoms 1 and 2 of its SMILES, and one step's rate isn't a film's etch rate. The functionals' values are def2-TZVPD single points by PySCF 2.15.1, in SMD water unless another continuum is named, on B3LYP-D4's structures, which a learned potential proposed, and with B3LYP-D4's vibrations. Any CCSD(T) is Psi4 1.11's DLPNO, with MP2's correction to the basis limit and ωB97M-V's solvation. The separate reactants are the cluster alone, and the etchant with its waters, each at 1 mol/L but for water, which is pure. Every method's barrier is along the path whose top is the lowest found by ωB97M-V, though it may start from a minimum beside that path, and every method's highest free energy is on that same path, which needn't be the lowest by the other methods. These calculations missed their check against measurements. ωB97M-V's barriers are 13 kJ/mol (17%) off on average for molecules in water, and order 49 of 53 clearly different pairs rightly, but its differences are about as far off as the measured ones are large. Against films' etch rates it's 27 kJ/mol (30%) off for Si, Ge and their compounds, and 44 (54%) too low for metals' oxides. It orders only 24 of 35 clear pairs of films rightly, and wrongly makes nitride faster than silica in dilute HF, and Ge slower than Si in H₂O₂.", "The continuum alone hydrates a small ion too weakly, so with few waters the separate reactants lie too high, by tens of kJ/mol where there are none, and the levels above them are too low. The barrier can still be much higher, with so little water to carry a proton or hydrate the group that leaves."], "members": [{"member": "Si(OH)₃–CH₃", "note": "Associative. Its record lists a doubt.", "ωB97M-V": 141.3, "PBE0-D3(BJ)": 146.7, "r²SCAN-D4": 135.0, "LC-ωPBE-D3(BJ)": 149.5, "CCSD(T)": 143.7, "ωB97M-V in C-PCM": 146.0}, {"member": "Si(OH)₃–CH₂SiH₃", "note": "Associative. Its record lists a doubt.", "ωB97M-V": 121.5, "PBE0-D3(BJ)": 124.5, "r²SCAN-D4": 117.3, "LC-ωPBE-D3(BJ)": 135.1, "CCSD(T)": 121.9, "ωB97M-V in C-PCM": 124.1}], "agreement": {"margin": 4.0, "all methods": {"on_each_member's_sign": {"agree": 2, "disagree": 0}, "on_each_pair's_order": {"agree": 1, "disagree": 0}}, "PBE0-D3(BJ) against ωB97M-V": {"on_each_member's_sign": {"agree": 2, "disagree": 0}, "on_each_pair's_order": {"agree": 1, "disagree": 0}, "mean_difference": 4.2, "mean_absolute_difference_as_percent_of_the_mean_size": 3.2, "mean_absolute_difference_in_changes_between_members_as_percent_of_their_mean_size": 12.1}, "r²SCAN-D4 against ωB97M-V": {"on_each_member's_sign": {"agree": 2, "disagree": 0}, "on_each_pair's_order": {"agree": 1, "disagree": 0}, "mean_difference": -5.25, "mean_absolute_difference_as_percent_of_the_mean_size": 4.0, "mean_absolute_difference_in_changes_between_members_as_percent_of_their_mean_size": 10.6}, "LC-ωPBE-D3(BJ) against ωB97M-V": {"on_each_member's_sign": {"agree": 2, "disagree": 0}, "on_each_pair's_order": {"agree": 1, "disagree": 0}, "mean_difference": 10.9, "mean_absolute_difference_as_percent_of_the_mean_size": 8.3, "mean_absolute_difference_in_changes_between_members_as_percent_of_their_mean_size": 27.3}, "CCSD(T) against ωB97M-V": {"on_each_member's_sign": {"agree": 2, "disagree": 0}, "on_each_pair's_order": {"agree": 1, "disagree": 0}, "mean_difference": 1.4, "mean_absolute_difference_as_percent_of_the_mean_size": 1.1, "mean_absolute_difference_in_changes_between_members_as_percent_of_their_mean_size": 10.1}, "ωB97M-V in C-PCM against ωB97M-V": {"on_each_member's_sign": {"agree": 2, "disagree": 0}, "on_each_pair's_order": {"agree": 1, "disagree": 0}, "mean_difference": 3.65, "mean_absolute_difference_as_percent_of_the_mean_size": 2.8, "mean_absolute_difference_in_changes_between_members_as_percent_of_their_mean_size": 10.6}}}, {"quantity": "the path's highest free energy above the separate reactants at 25 °C, in kJ/mol", "methods_and_checks": ["Each cluster is a free molecule, whose name gives the bond that breaks after a dash, or as atoms 1 and 2 of its SMILES, and one step's rate isn't a film's etch rate. The functionals' values are def2-TZVPD single points by PySCF 2.15.1, in SMD water unless another continuum is named, on B3LYP-D4's structures, which a learned potential proposed, and with B3LYP-D4's vibrations. Any CCSD(T) is Psi4 1.11's DLPNO, with MP2's correction to the basis limit and ωB97M-V's solvation. The separate reactants are the cluster alone, and the etchant with its waters, each at 1 mol/L but for water, which is pure. Every method's barrier is along the path whose top is the lowest found by ωB97M-V, though it may start from a minimum beside that path, and every method's highest free energy is on that same path, which needn't be the lowest by the other methods. These calculations missed their check against measurements. ωB97M-V's barriers are 13 kJ/mol (17%) off on average for molecules in water, and order 49 of 53 clearly different pairs rightly, but its differences are about as far off as the measured ones are large. Against films' etch rates it's 27 kJ/mol (30%) off for Si, Ge and their compounds, and 44 (54%) too low for metals' oxides. It orders only 24 of 35 clear pairs of films rightly, and wrongly makes nitride faster than silica in dilute HF, and Ge slower than Si in H₂O₂.", "The continuum alone hydrates a small ion too weakly, so with few waters the separate reactants lie too high, by tens of kJ/mol where there are none, and the levels above them are too low. The barrier can still be much higher, with so little water to carry a proton or hydrate the group that leaves."], "members": [{"member": "Si(OH)₃–CH₃", "ωB97M-V": 135.9, "PBE0-D3(BJ)": 140.2, "r²SCAN-D4": 123.0, "LC-ωPBE-D3(BJ)": 149.2, "CCSD(T)": 138.5, "ωB97M-V in C-PCM": 141.4}, {"member": "Si(OH)₃–CH₂SiH₃", "ωB97M-V": 118.5, "PBE0-D3(BJ)": 120.3, "r²SCAN-D4": 106.8, "LC-ωPBE-D3(BJ)": 135.1, "CCSD(T)": 119.1, "ωB97M-V in C-PCM": 121.8}], "agreement": {"margin": 4.0, "all methods": {"on_each_member's_sign": {"agree": 2, "disagree": 0}, "on_each_pair's_order": {"agree": 1, "disagree": 0}}, "PBE0-D3(BJ) against ωB97M-V": {"on_each_member's_sign": {"agree": 2, "disagree": 0}, "on_each_pair's_order": {"agree": 1, "disagree": 0}, "mean_difference": 3.05, "mean_absolute_difference_as_percent_of_the_mean_size": 2.4, "mean_absolute_difference_in_changes_between_members_as_percent_of_their_mean_size": 14.4}, "r²SCAN-D4 against ωB97M-V": {"on_each_member's_sign": {"agree": 2, "disagree": 0}, "on_each_pair's_order": {"agree": 1, "disagree": 0}, "mean_difference": -12.3, "mean_absolute_difference_as_percent_of_the_mean_size": 9.7, "mean_absolute_difference_in_changes_between_members_as_percent_of_their_mean_size": 6.9}, "LC-ωPBE-D3(BJ) against ωB97M-V": {"on_each_member's_sign": {"agree": 2, "disagree": 0}, "on_each_pair's_order": {"agree": 1, "disagree": 0}, "mean_difference": 14.9, "mean_absolute_difference_as_percent_of_the_mean_size": 11.8, "mean_absolute_difference_in_changes_between_members_as_percent_of_their_mean_size": 19.0}, "CCSD(T) against ωB97M-V": {"on_each_member's_sign": {"agree": 2, "disagree": 0}, "on_each_pair's_order": {"agree": 1, "disagree": 0}, "mean_difference": 1.6, "mean_absolute_difference_as_percent_of_the_mean_size": 1.3, "mean_absolute_difference_in_changes_between_members_as_percent_of_their_mean_size": 11.5}, "ωB97M-V in C-PCM against ωB97M-V": {"on_each_member's_sign": {"agree": 2, "disagree": 0}, "on_each_pair's_order": {"agree": 1, "disagree": 0}, "mean_difference": 4.4, "mean_absolute_difference_as_percent_of_the_mean_size": 3.5, "mean_absolute_difference_in_changes_between_members_as_percent_of_their_mean_size": 12.6}}}]}